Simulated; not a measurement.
{"series": "Pairs of Al on a site of Si with a defect on a site of C in 3C-SiC, at the charge 0", "what_changes": "the partner", "about": "These values are gathered from the members' own records, and the series may have further members that aren't given here. A pair of members is compared in the methods that have both. The methods disagree on it if two put it in opposite orders, each by more than any stated margin, and it's otherwise too close to tell if one is within that margin. Signs are counted likewise. A percentage is null where the mean size is within the margin. Agreement between methods doesn't show that they're right.", "quantities": [{"quantity": "the relaxation volume, in Å³", "methods_and_checks": ["Plane-wave PAW DFT, from supercells' stresses, with each method on its own lattice. Against measurements, and as a share of their mean size, HSE06 missed the volumes of 12 dopants in Si, Ge, GaAs and diamond by 20% on average, the pressure shifts of 16 levels in Si, Ge, GaAs and InP by 19%, and the traceless dipoles of 6 defects in Si and diamond by 26%, with every clear sign right. Most of those levels' shifts are largely the band's own. No other host was checked, and so no oxide or nitride."], "members": [{"member": "B on a site of C", "HSE06": 8.3, "DD-r²SCAN": 8.4, "r²SCAN": 8.2}, {"member": "N on a site of C", "HSE06": 0.5, "DD-r²SCAN": 0.5, "r²SCAN": 0.5}, {"member": "a vacancy of C", "HSE06": 1.3, "DD-r²SCAN": 1.5, "r²SCAN": 1.5}], "agreement": {"margin": 0.7, "all methods": {"on_each_member's_sign": {"agree": 2, "disagree": 0, "too_close_to_tell": 1}, "on_each_pair's_order": {"agree": 3, "disagree": 0}}, "DD-r²SCAN against HSE06": {"on_each_member's_sign": {"agree": 2, "disagree": 0, "too_close_to_tell": 1}, "on_each_pair's_order": {"agree": 3, "disagree": 0}, "mean_difference": 0.1, "mean_absolute_difference_as_percent_of_the_mean_size": 3.0, "mean_absolute_difference_in_changes_between_members_as_percent_of_their_mean_size": 2.6}, "r²SCAN against HSE06": {"on_each_member's_sign": {"agree": 2, "disagree": 0, "too_close_to_tell": 1}, "on_each_pair's_order": {"agree": 3, "disagree": 0}, "mean_difference": 0.0333, "mean_absolute_difference_as_percent_of_the_mean_size": 3.0, "mean_absolute_difference_in_changes_between_members_as_percent_of_their_mean_size": 3.8}}}]}